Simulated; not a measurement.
{"formula": "CaPtAuGe2", "space_group": "P4/nmm", "property": "plasma frequency and Fermi velocity", "method": {"name": "r²SCAN", "program": "The DFT code and BoltzTraP2 26.3.1", "known_error": "In our tests on 28 metals, its plasma frequencies missed the measured ones by 13% in the median and were mostly too high, most of all in the magnets Fe and FeSn, at 1.7 and 2.6 times the measured."}, "notes": ["BoltzTraP2 interpolated the bands from 1755 irreducible k-points. The sums over the Fermi surface are at 300 K, without spin–orbit coupling. The plasma frequency is Drude's, unscreened. All electrons are taken to have one mean free path λ, which isn't calculated. Correlations that make electrons heavier are left out."], "values": {"plasma_frequency_eV": 5.29, "rms_fermi_velocity_1e5_m_per_s": 7.3, "resistivity_times_mean_free_path_1e-16_ohm_m2": 13.5, "lowest_plasma_frequency_eV": 4.41, "highest_plasma_frequency_eV": 5.68, "resistivity_times_mean_free_path_along_best_axis_1e-16_ohm_m2": 11.8, "resistivity_times_mean_free_path_along_worst_axis_1e-16_ohm_m2": 18.9}, "structure": {"origin_choice": 2, "cell": {"a": 4.386, "c": 10.186}, "sites": [["Ca", "2c", 0.25, 0.25, 0.2519], ["Pt", "2c", 0.25, 0.25, 0.6177], ["Au", "2a", 0.75, 0.25, 0], ["Ge", "2b", 0.75, 0.25, 0.5], ["Ge", "2c", 0.25, 0.25, 0.8566]], "relaxed_in": "r²SCAN", "starting_structure": "a guess, made by putting other elements into another crystal's structure, and relaxing or resizing it with learned potentials"}, "ground_state": {"method": "r²SCAN", "program": "dft", "energy_above_hull_meV_per_atom": 4, "magnetic_order": "none"}, "notes_on_the_results": {"notes": ["The plasma frequency is 5.68 eV in the ab plane and 4.41 along c, with a root mean square of 5.29. On their own k-mesh, these sums have 0.39 states per eV and atom at the Fermi level.", "The resistivity times λ is 11.8 × 10⁻¹⁶ Ω m² in the ab plane and 18.9 along c, with a harmonic mean of 13.5."]}, "run_times": {"this_property": ["r²SCAN single point with band energies (10 atoms, 256 k-points, bands at 50 k-points): 25 s on 4 vCPUs (AMD EPYC).", "r²SCAN single point with band energies, 9 runs (10 atoms, 256 k-points): from 11 s (bands at 115 k-points) to 29 s (bands at 320 k-points) on 16 vCPUs (AMD EPYC), summing to 3.2 min.", "BoltzTraP2, band interpolation and Boltzmann transport, 5 runs (10 atoms, 7 bands): from 8 s (270 irreducible k-points) to 28 s (1,755 irreducible k-points) on 4 vCPUs (Intel Xeon), summing to 66 s.", "Together these used 58 vCPU-minutes."]}}